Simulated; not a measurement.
{"material": "amorphous As₂₉Ge₇Te₆₄", "family": "chalcogenide glasses", "design": {"Ge": 7, "As": 29, "Sb": 0, "Si": 0, "Ga": 0, "chalcogens": {"Te": 100}}, "nominal_atomic_percent": {"As": 29, "Ge": 7, "Te": 64.0}, "method": "One small cell of this glass, which a learned potential quenched from the melt. r²SCAN-D3 in the DFT code relaxed the atoms without spin, in a cell whose volume the potential had set, and HSE06 was run on the result. A gap lies between a cell's highest filled and lowest empty levels at Γ. The gap without tail states leaves about four orbitals per hundred atoms out of each band. The formation energy is from the elements' crystals, with no correction. The quench is many orders of magnitude faster than any real melt's, and the glass has no hydrogen or pores, so a deposited film may be denser or lighter. This composition may crystallise or unmix when it is really melted. In tests r²SCAN-D3 lowered the potential's resting cells by 20 to 75 meV/atom, so the potential's structures are approximate.", "check_against_measurements": "None of these values has been checked against measurements.", "atoms_in_the_cell": {"As": 24, "Ge": 5, "Te": 52}, "shows_crystalline_order": false, "formation_energy_ev_per_atom": 0.095, "r2scan_gap_ev": 0.256, "r2scan_gap_without_tail_states_ev": 1.054, "hse06_gap_ev": 0.332, "hse06_gap_without_tail_states_ev": 1.37, "relaxation": {"converged": true, "steps": 20, "energy_change_ev": -2.995, "largest_force_left_ev_per_angstrom": 0.053}, "structure_from_the_learned_potential": {"cubic_cell_side_angstrom": 13.947, "positions_angstrom": {"As": [[11.644, 4.322, 5.287], [1.233, 3.418, 5.574], [9.298, 5.128, 5.636], [11.576, 2.973, 7.407], [7.247, 12.871, 8.769], [3.503, 2.648, 6.38], [10.07, 8.702, 5.627], [5.331, 11.271, 8.691], [1.852, 12.079, 13.139], [11.578, 1.399, 12.438], [8.133, 3.544, 4.085], [12.011, 4.828, 12.206], [11.114, 8.866, 12.226], [1.458, 11.428, 9.67], [4.8, 4.656, 7.083], [11.241, 13.041, 13.268], [3.835, 11.25, 5.287], [2.741, 13.093, 11.028], [8.781, 5.615, 11.399], [6.718, 5.841, 9.966], [10.132, 7.938, 0.343], [4.815, 11.755, 11.107], [2.06, 6.817, 4.276], [8.148, 10.318, 5.782]], "Ge": [[5.598, 7.928, 5.73], [12.886, 7.152, 12.11], [2.183, 10.137, 2.131], [11.912, 12.92, 9.344], [8.053, 6.997, 13.329]], "Te": [[8.967, 13.912, 0.361], [0.764, 1.117, 4.339], [0.625, 7.151, 0.138], [6.211, 3.215, 9.884], [13.525, 7.793, 3.941], [9.411, 12.316, 4.436], [6.294, 0.007, 10.991], [3.321, 8.894, 6.644], [2.339, 2.115, 8.698], [7.777, 3.153, 13.902], [3.903, 11.534, 0.75], [4.476, 2.815, 2.318], [3.729, 12.864, 7.372], [6.688, 13.708, 4.03], [7.283, 7.969, 7.661], [12.802, 4.773, 8.906], [8.738, 11.14, 10.069], [13.854, 13.688, 7.796], [13.834, 9.743, 0.843], [6.306, 8.752, 12.578], [9.126, 3.686, 8.09], [0.542, 3.962, 12.606], [2.413, 9.279, 10.937], [3.476, 7.855, 2.32], [5.337, 5.532, 4.671], [10.314, 0.874, 10.202], [2.812, 6.133, 7.865], [10.185, 1.896, 3.539], [9.953, 7.631, 10.211], [12.707, 12.916, 1.548], [12.216, 2.522, 1.692], [0.409, 7.561, 9.989], [7.243, 1.791, 5.859], [12.297, 0.252, 5.546], [6.5, 9.506, 3.87], [11.166, 4.955, 0.797], [6.879, 5.502, 1.154], [11.63, 10.38, 4.339], [9.418, 10.217, 1.496], [7.727, 11.429, 13.643], [1.049, 0.22, 0.56], [5.444, 1.635, 13.924], [3.867, 0.473, 3.61], [10.586, 11.093, 8.04], [9.441, 7.05, 3.67], [0.019, 1.579, 11.253], [3.582, 3.6, 10.731], [13.211, 11.588, 11.181], [1.41, 11.37, 4.313], [4.829, 6.457, 11.701], [12.886, 6.393, 6.451], [1.39, 4.519, 3.172]]}}, "structure_relaxed_by_dft": {"cubic_cell_side_angstrom": 13.947, "positions_angstrom": {"As": [[11.818, 4.254, 5.658], [1.27, 3.386, 5.889], [9.426, 4.967, 5.81], [11.742, 3.041, 7.891], [7.424, 12.66, 8.866], [3.572, 2.394, 6.152], [9.662, 8.63, 5.913], [5.328, 11.307, 8.901], [1.881, 12.296, 13.422], [11.358, 1.417, 12.208], [8.536, 3.39, 4.078], [12.265, 5.031, 11.467], [11.14, 8.835, 11.826], [1.59, 11.742, 10.012], [5.052, 4.323, 6.752], [11.126, 13.07, 13.138], [3.955, 10.99, 5.177], [2.837, 13.412, 11.401], [8.476, 5.588, 11.498], [6.341, 6.249, 10.338], [10.35, 8.014, 0.051], [4.948, 12.177, 11.229], [1.466, 7.195, 4.564], [7.953, 10.421, 5.489]], "Ge": [[5.808, 7.668, 5.48], [13.148, 7.333, 11.826], [1.999, 10.063, 2.179], [12.013, 12.552, 9.312], [8.145, 7.291, 13.258]], "Te": [[8.894, 0.006, 0.3], [0.633, 1.137, 4.616], [0.582, 7.135, 0.056], [5.938, 3.678, 9.918], [12.74, 7.464, 3.813], [9.394, 12.138, 4.15], [6.686, 0.196, 10.899], [3.783, 8.852, 6.679], [2.796, 1.688, 8.567], [7.712, 3.444, 0.266], [3.861, 11.279, 0.808], [3.706, 2.865, 1.663], [4.075, 12.818, 7.131], [6.632, 0.098, 3.762], [7.566, 7.545, 7.355], [13.44, 4.782, 9.121], [8.729, 10.723, 10.09], [13.941, 13.067, 7.673], [13.687, 9.738, 0.845], [6.219, 8.945, 12.575], [9.327, 3.737, 8.634], [0.264, 3.85, 12.908], [2.613, 9.508, 11.014], [3.073, 7.735, 2.534], [5.187, 5.39, 4.35], [10.328, 0.562, 9.932], [3.08, 5.874, 7.735], [10.426, 1.608, 3.409], [10.047, 7.139, 10.073], [12.618, 12.876, 1.428], [12.218, 2.757, 1.532], [0.781, 7.879, 9.748], [7.49, 1.754, 5.854], [12.204, 0.398, 5.802], [6.56, 9.251, 3.55], [10.42, 4.723, 1.028], [7.008, 5.926, 1.221], [11.718, 10.186, 4.344], [9.846, 10.262, 1.628], [7.686, 11.464, 0.196], [1.04, 0.33, 1.032], [4.98, 2.603, 13.201], [3.955, 0.528, 3.095], [10.643, 10.656, 8.139], [9.429, 6.918, 3.9], [13.823, 1.558, 11.37], [3.147, 4.177, 9.973], [13.302, 11.59, 11.382], [1.34, 11.067, 4.504], [4.614, 6.671, 12.296], [12.769, 6.546, 6.528], [1.234, 4.737, 3.644]]}}, "run_times": ["a learned potential's quench at 0.5 K/ps in LAMMPS, 4 melts to a run, 4 runs (400 atoms): 7,585 to 7,648 s each on 4 vCPUs (AMD EPYC).", "a learned potential's quench of 6 small cells in LAMMPS (83 atoms): 212 s on 4 vCPUs (AMD EPYC).", "r²SCAN-D3 relaxation, 6 runs (81 to 83 atoms): 149 to 409 s each on 16 vCPUs (AMD EPYC, Intel Xeon).", "r²SCAN-D3 single point, 6 runs (81 to 83 atoms): 20 to 64 s each on 16 vCPUs (AMD EPYC, Intel Xeon).", "HSE06 single point, 6 runs (81 to 83 atoms): 241 to 657 s each on 16 vCPUs (AMD EPYC, Intel Xeon)."]}